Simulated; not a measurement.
{"material": "I-42d SiO₂(100) on F-43m GaSb(110)", "family": "junctions of semiconductors and insulators", "design": {"substrate": "GaSb", "film": "SiO2 I-42d", "fit": 1}, "method": "One abrupt interface between two stoichiometric slabs in vacuum, at 0 K, with the film strained to the substrate. Indices are on the axes of each space group's standard setting. Each crystal was relaxed beforehand in r²SCAN+rVV10 in VASP. The learned potential PET-MAD ranked its faces and endings, and with D3 chose the arrangement, and but for magnetic metals and some other magnets set the film's thinning and inner displacements and each slab's far face, which DFT holds as they are. r²SCAN+rVV10 in our DFT code (PAW, 480 eV, dipole correction) relaxed up to 6 Å on each side of the interface, and the same atoms of each slab alone, for up to three pairs of endings. The values are those of the pair with the highest work of separation less the cost of its two cuts, which is the potential's less what the bare slabs gain in DFT. That pair's bare film is then compared, by its shape, with a table, made once beforehand, of the substrates that this library's calculations relaxed for the same cut of its face. Here the most like of them lies clearly above the lowest in a cell that tiles this one, of those with no more paired anions. So the film is also started from that lowest slab, strained to fit, and relaxed and run in the same way as the search's. It ends 0.97 J/m² lower, so the work of separation, the film's bare levels and the dipole are that film's. The field that carries the film's band edges to the interface in the joined cell is still fitted with the search's own film. Band edges are those of the unstrained bulk crystals in HSE06, plus any spin–orbit shift, lined up by the atoms' potentials in each slab's middle, and followed to the interface along any field there. The spin–orbit shifts of GaSb are from r²SCAN in VASP.", "check_against_measurements": {"summary": "The valence offsets were compared with published measurements on 103 pairs, whatever face was measured, and the conduction offsets on 40, many of them derived from measured gaps. They were 0.91 and 0.93 eV off (root mean square). Half of the valence offsets were within 0.38 eV, but 19 missed by over 1 eV, and the worst by 3.9 eV. Sorted afterwards, those with a face that is said to be made neutral by a partly filled plane, or with a warning of a field, did no better than predicting no change, and those with a gap of over 6 eV were about 1.2 eV off. The work and the dipole are unchecked. About a fifth of the library was added after this comparison: most of its magnets, ordered alloys and semimetals, every crystal of over 24 atoms, and those with Pr, Nd or a noble gas.", "properties": {"valence offset": {"bar": "missed, with a mean error in a change of 0.92 eV, against a bar of 0.35 and 1.76 for predicting no change", "least_change_taken_as_resolved": "0.95 eV"}, "conduction offset": {"bar": "missed, with a mean error in a change of 0.70 eV, against a bar of 0.35 and 1.42 for predicting no change", "least_change_taken_as_resolved": "0.95 eV"}}}, "known_limit": "Our DFT code often warns that a k-mesh, which is shifted off Γ, lacks the crystal's symmetry. For 107 bulk crystals with that warning, the HSE06 gaps were within 0.1 eV of VASP's. Its effect on the slabs is untested.", "warnings": ["Nothing tests how far the two crystals would react in time, or whether this interface could be grown. Other faces, endings or oxygen contents can give very different values."], "caution": "Some of these results are doubtful; see the notes after them.", "substrate": {"formula": "GaSb", "space_group": "F-43m", "lattice_lengths_A": [6.11, 6.11, 6.11], "face": "(110)", "cells_in_the_ending": 1, "outer_planes_before_relaxing": "GaSb, GaSb at 2.2 Å", "on_the_relaxed_bare_face": "each element's outermost atom lies at a depth of 0.0 Å for Sb and 0.8 Å for Ga", "hse06_gap_eV": 0.61, "r2scan_rvv10_gap_without_spin_orbit_coupling_eV": 0.49, "spin_orbit_coupling_included": true, "bare_ionisation_energy_eV": 4.56, "bare_electron_affinity_eV": 3.95}, "film": {"formula": "SiO2", "space_group": "I-42d", "lattice_lengths_A": [4.886, 4.886, 7.298], "face": "(100)", "cells_in_the_ending": 1, "outer_planes_before_relaxing": "O, O at 0.7 Å, Si₂ at 1.2 Å, O at 1.7 Å (the cut goes through a plane of O₂, and leaves it partly filled, with O)", "on_the_relaxed_bare_face": "each element's outermost atom lies at a depth of 0.0 Å for O and 1.2 Å for Si", "note": "The lattice lengths are the unstrained crystal's, and the bare levels the strained film's.", "hse06_gap_eV": 7.83, "r2scan_rvv10_gap_without_spin_orbit_coupling_eV": 6.53, "spin_orbit_coupling_included": false, "bare_ionisation_energy_eV": 9.75, "bare_electron_affinity_eV": 1.92}, "fit": "3 cells of SiO₂(100) on 4 of GaSb(110), with [011] along [1-10], in 105.6 Å² and 232 atoms; the film is strained by +2.1% and −3.3% in the plane and +1.3% along its normal", "values": {"valence_offset_eV": -4.46, "conduction_offset_eV": 2.76, "work_of_separation_J_per_m2": 0.51, "shortest_distance_across_A": 1.84, "interface_dipole_eV": 0.73, "alignment": "straddling (type I), with the lower conduction edge in GaSb and the higher valence edge in GaSb"}, "standard_errors": {}, "definitions": {"valence_offset_eV": "The film's valence edge less the substrate's.", "conduction_offset_eV": "The film's conduction edge less the substrate's.", "work_of_separation_J_per_m2": "The energy to part the interface into two relaxed slabs, with the film still strained.", "shortest_distance_across_A": "The shortest distance between an atom of the substrate and one of the film.", "interface_dipole_eV": "How far joining raises the film's levels against the substrate's, from where a common vacuum level puts them."}, "search": ["the learned potential PET-MAD, with D3's dispersion, relaxed 32 placings, and has a work of separation of 1.45 J/m² for this one, against its own bare slabs", "GaSb ends, before relaxing and in one cell of its face, in GaSb, GaSb at 2.2 Å", "SiO₂ ends, before relaxing and in one cell of its face, in O, O at 0.7 Å, Si₂ at 1.2 Å, O at 1.7 Å (the cut goes through a plane of O₂, and leaves it partly filled, with O)"], "other_endings": [], "bonding": "shortest distance across 1.84 Å (O–Ga, the film's atom first); contacts within 1.17 times their covalent radii and 0.7 Å of both atoms' shortest: O–Ga 1.9 per nm² at 1.84–1.87 Å, O–Sb 0.9 per nm² at 1.98 Å, Si–Ga 0.9 per nm² at 2.48 Å, Si–Sb 1.9 per nm² at 2.61–2.69 Å", "structure": {"cell_A": [[8.64, 0.0, 0.0], [0.0, 12.219, 0.0], [0.0, 0.0, 56.0]], "symbols": "Ga Sb Ga Sb Ga Sb Ga Sb Ga Sb Ga Sb Ga Sb Ga Sb Ga Sb Ga Sb Ga Sb Ga Sb Ga Sb Ga Sb Ga Sb Ga Sb Ga Sb Ga Sb Ga Sb Ga Sb Ga Sb Ga Sb Ga Sb Ga Sb Ga Sb Ga Sb Ga Sb Ga Sb Ga Sb Ga Sb Ga Sb Ga Sb Ga Sb Ga Sb Ga Sb Ga Sb Ga Sb Ga Sb Ga Sb Ga Sb Ga Sb Ga Sb Ga Sb Ga Sb O O Si Si O O O O Si Si O O O O Si Si O O O O Si Si O O O O Si Si O O O O Si Si O O O O Si Si O O O O Si Si O O O O Si Si O O O O Si Si O O O O Si Si O O O O Si Si O O O O Si Si O O O O Si Si O O O O Si Si O O O O Si Si O O O O Si Si O O O O Si Si O O O O Si Si O O O O Si Si O O O O Si Si O O O O Si Si O O O O Si Si O O O O Si Si O O", "substrate_atoms": 88, "positions_from_the_learned_potential_A": [[4.31, 0.46, 7.33], [2.15, 1.74, 6.55], [2.16, 3.03, 8.89], [4.32, 4.57, 9.02], [0.0, 0.01, 11.16], [2.16, 1.55, 11.12], [2.16, 3.05, 13.31], [0.0, 4.58, 13.31], [0.0, 0.0, 15.47], [2.16, 1.53, 15.47], [2.16, 3.05, 17.63], [0.0, 4.58, 17.63], [0.0, 0.0, 19.79], [2.16, 1.53, 19.79], [2.16, 3.05, 21.95], [0.0, 4.58, 21.95], [0.03, 12.21, 24.14], [2.16, 1.58, 24.19], [2.16, 3.16, 26.4], [8.59, 4.61, 26.41], [8.42, 0.41, 28.32], [2.25, 1.43, 28.47], [4.31, 6.57, 7.33], [2.15, 7.85, 6.55], [2.16, 9.14, 8.89], [4.32, 10.68, 9.02], [0.0, 6.12, 11.16], [2.16, 7.66, 11.12], [2.16, 9.16, 13.31], [0.0, 10.69, 13.31], [0.0, 6.11, 15.47], [2.16, 7.64, 15.47], [2.16, 9.16, 17.63], [0.0, 10.69, 17.63], [0.0, 6.11, 19.79], [2.16, 7.64, 19.79], [2.16, 9.16, 21.95], [0.0, 10.69, 21.95], [8.63, 6.04, 24.16], [2.1, 7.63, 24.08], [2.04, 9.08, 26.29], [8.64, 10.76, 26.37], [8.61, 5.87, 28.82], [2.16, 7.38, 28.33], [8.63, 0.46, 7.33], [6.47, 1.74, 6.55], [6.48, 3.03, 8.89], [0.0, 4.57, 9.02], [4.32, 0.01, 11.16], [6.48, 1.55, 11.12], [6.48, 3.05, 13.31], [4.32, 4.58, 13.31], [4.32, 0.0, 15.47], [6.48, 1.53, 15.47], [6.48, 3.05, 17.63], [4.32, 4.58, 17.63], [4.32, 0.0, 19.79], [6.48, 1.53, 19.79], [6.48, 3.05, 21.95], [4.32, 4.58, 21.95], [4.31, 0.01, 24.1], [6.5, 1.51, 24.07], [6.43, 3.05, 26.21], [4.33, 4.63, 26.11], [4.4, 0.24, 27.66], [6.22, 1.81, 28.45], [8.63, 6.57, 7.33], [6.47, 7.85, 6.55], [6.48, 9.14, 8.89], [0.0, 10.68, 9.02], [4.32, 6.12, 11.16], [6.48, 7.66, 11.12], [6.48, 9.16, 13.31], [4.32, 10.69, 13.31], [4.32, 6.11, 15.47], [6.48, 7.64, 15.47], [6.48, 9.16, 17.63], [4.32, 10.69, 17.63], [4.32, 6.11, 19.79], [6.48, 7.64, 19.79], [6.48, 9.16, 21.95], [4.32, 10.69, 21.95], [4.29, 6.18, 24.04], [6.51, 7.62, 24.1], [6.58, 9.15, 26.25], [4.3, 10.45, 26.1], [4.56, 6.13, 28.22], [6.64, 7.76, 28.49], [5.7, 9.34, 49.45], [5.6, 0.89, 48.94], [4.01, 1.33, 48.51], [6.73, 0.33, 48.02], [7.24, 11.08, 48.02], [7.51, 1.3, 47.06], [3.99, 0.58, 47.02], [1.39, 0.79, 46.39], [8.63, 1.36, 45.85], [2.88, 0.37, 45.87], [0.03, 2.9, 45.4], [6.08, 9.44, 44.59], [8.14, 0.45, 44.62], [5.68, 0.87, 43.9], [7.13, 9.53, 43.36], [7.12, 0.36, 43.36], [7.13, 11.06, 42.84], [7.54, 1.31, 42.13], [3.83, 0.44, 42.13], [1.36, 0.87, 41.42], [8.57, 1.39, 40.89], [2.8, 0.36, 40.89], [8.57, 2.91, 40.36], [6.1, 9.45, 39.65], [8.15, 0.44, 39.65], [5.68, 0.87, 38.95], [7.13, 9.53, 38.42], [7.12, 0.36, 38.42], [7.13, 11.06, 37.89], [7.54, 1.31, 37.18], [3.83, 0.44, 37.18], [1.36, 0.87, 36.47], [8.57, 1.39, 35.94], [2.8, 0.36, 35.94], [8.57, 2.91, 35.41], [6.22, 9.34, 34.63], [8.09, 0.41, 34.77], [5.55, 0.4, 33.96], [7.22, 9.45, 33.36], [7.09, 0.24, 33.53], [7.38, 11.0, 32.95], [7.39, 1.35, 32.41], [3.79, 0.5, 32.01], [1.32, 1.21, 31.78], [8.43, 1.4, 31.18], [2.54, 0.51, 30.99], [8.3, 2.89, 30.51], [8.23, 0.18, 30.16], [8.58, 5.26, 49.45], [8.48, 9.04, 48.94], [6.89, 9.48, 48.51], [0.97, 8.48, 48.02], [1.48, 7.01, 48.02], [1.75, 9.45, 47.06], [6.87, 8.72, 47.02], [4.27, 8.94, 46.39], [2.87, 9.51, 45.85], [5.76, 8.52, 45.87], [2.91, 11.04, 45.4], [0.32, 5.36, 44.59], [2.38, 8.6, 44.62], [8.56, 9.02, 43.9], [1.37, 5.46, 43.36], [1.36, 8.51, 43.36], [1.37, 6.98, 42.84], [1.77, 9.45, 42.13], [6.71, 8.59, 42.13], [4.24, 9.02, 41.42], [2.81, 9.53, 40.89], [5.68, 8.51, 40.89], [2.81, 11.06, 40.36], [0.33, 5.38, 39.65], [2.39, 8.59, 39.65], [8.56, 9.02, 38.95], [1.37, 5.46, 38.42], [1.36, 8.51, 38.42], [1.37, 6.98, 37.89], [1.77, 9.45, 37.18], [6.71, 8.59, 37.18], [4.24, 9.02, 36.47], [2.81, 9.53, 35.94], [5.68, 8.51, 35.94], [2.8, 11.05, 35.41], [0.29, 5.37, 34.67], [2.37, 8.52, 34.78], [0.01, 8.78, 33.65], [1.31, 5.31, 33.42], [1.55, 8.36, 33.41], [1.68, 6.82, 32.97], [2.28, 9.31, 32.33], [6.66, 8.77, 32.0], [4.43, 9.58, 30.73], [2.79, 9.65, 30.84], [5.64, 8.5, 30.8], [2.36, 11.19, 30.52], [2.06, 8.68, 29.81], [2.82, 1.19, 49.45], [2.72, 4.96, 48.94], [1.13, 5.4, 48.51], [3.85, 4.4, 48.02], [4.36, 2.94, 48.02], [4.63, 5.37, 47.06], [1.11, 4.65, 47.02], [7.15, 4.87, 46.39], [5.75, 5.43, 45.85], [8.64, 4.44, 45.87], [5.79, 6.97, 45.4], [3.2, 1.29, 44.59], [5.26, 4.52, 44.62], [2.8, 4.95, 43.9], [4.25, 1.39, 43.36], [4.24, 4.44, 43.36], [4.25, 2.91, 42.84], [4.65, 5.38, 42.13], [0.95, 4.51, 42.13], [7.12, 4.95, 41.42], [5.69, 5.46, 40.89], [8.56, 4.44, 40.89], [5.69, 6.98, 40.36], [3.21, 1.31, 39.65], [5.27, 4.51, 39.65], [2.8, 4.95, 38.95], [4.25, 1.39, 38.42], [4.24, 4.44, 38.42], [4.25, 2.91, 37.89], [4.65, 5.38, 37.18], [0.95, 4.51, 37.18], [7.12, 4.95, 36.47], [5.69, 5.46, 35.94], [8.56, 4.44, 35.94], [5.68, 6.98, 35.42], [3.16, 1.21, 34.62], [5.15, 4.55, 34.73], [2.57, 4.42, 33.95], [4.25, 1.18, 33.42], [4.12, 4.18, 33.55], [4.52, 2.71, 33.07], [4.3, 5.06, 32.23], [0.64, 4.64, 32.1], [6.78, 4.99, 31.32], [5.24, 5.44, 31.02], [8.26, 4.48, 30.86], [5.01, 7.05, 31.05], [4.75, 4.91, 29.59]], "relaxed_positions_A": [[4.31, 0.46, 7.33], [2.15, 1.74, 6.55], [2.16, 3.03, 8.89], [4.32, 4.57, 9.02], [0.0, 0.01, 11.16], [2.16, 1.55, 11.12], [2.16, 3.05, 13.31], [0.0, 4.58, 13.31], [0.0, 0.0, 15.47], [2.16, 1.53, 15.47], [2.16, 3.05, 17.63], [0.0, 4.58, 17.63], [0.0, 0.0, 19.79], [2.16, 1.53, 19.79], [2.16, 3.05, 21.95], [0.0, 4.58, 21.95], [0.04, 12.2, 24.15], [2.16, 1.58, 24.2], [2.17, 3.2, 26.39], [8.57, 4.61, 26.42], [8.4, 0.45, 28.32], [2.26, 1.44, 28.46], [4.31, 6.57, 7.33], [2.15, 7.85, 6.55], [2.16, 9.14, 8.89], [4.32, 10.68, 9.02], [0.0, 6.12, 11.16], [2.16, 7.66, 11.12], [2.16, 9.16, 13.31], [0.0, 10.69, 13.31], [0.0, 6.11, 15.47], [2.16, 7.64, 15.47], [2.16, 9.16, 17.63], [0.0, 10.69, 17.63], [0.0, 6.11, 19.79], [2.16, 7.64, 19.79], [2.16, 9.16, 21.95], [0.0, 10.69, 21.95], [8.64, 6.03, 24.16], [2.09, 7.64, 24.07], [2.02, 9.06, 26.29], [8.65, 10.78, 26.4], [8.62, 5.87, 28.84], [2.17, 7.35, 28.33], [8.63, 0.46, 7.33], [6.47, 1.74, 6.55], [6.48, 3.03, 8.89], [0.0, 4.57, 9.02], [4.32, 0.01, 11.16], [6.48, 1.55, 11.12], [6.48, 3.05, 13.31], [4.32, 4.58, 13.31], [4.32, 0.0, 15.47], [6.48, 1.53, 15.47], [6.48, 3.05, 17.63], [4.32, 4.58, 17.63], [4.32, 0.0, 19.79], [6.48, 1.53, 19.79], [6.48, 3.05, 21.95], [4.32, 4.58, 21.95], [4.3, -0.0, 24.1], [6.5, 1.49, 24.07], [6.42, 3.05, 26.18], [4.33, 4.66, 26.1], [4.42, 0.23, 27.68], [6.19, 1.87, 28.47], [8.63, 6.57, 7.33], [6.47, 7.85, 6.55], [6.48, 9.14, 8.89], [0.0, 10.68, 9.02], [4.32, 6.12, 11.16], [6.48, 7.66, 11.12], [6.48, 9.16, 13.31], [4.32, 10.69, 13.31], [4.32, 6.11, 15.47], [6.48, 7.64, 15.47], [6.48, 9.16, 17.63], [4.32, 10.69, 17.63], [4.32, 6.11, 19.79], [6.48, 7.64, 19.79], [6.48, 9.16, 21.95], [4.32, 10.69, 21.95], [4.29, 6.2, 24.02], [6.52, 7.61, 24.1], [6.6, 9.17, 26.23], [4.3, 10.44, 26.13], [4.58, 6.14, 28.23], [6.67, 7.76, 28.48], [5.7, 9.34, 49.43], [5.6, 0.9, 48.92], [4.0, 1.34, 48.49], [6.72, 0.34, 48.0], [7.24, 11.09, 48.0], [7.51, 1.31, 47.04], [3.99, 0.58, 47.0], [1.39, 0.8, 46.36], [8.63, 1.37, 45.83], [2.87, 0.38, 45.85], [0.03, 2.91, 45.38], [6.08, 9.44, 44.57], [8.14, 0.46, 44.6], [5.68, 0.88, 43.87], [7.13, 9.54, 43.34], [7.12, 0.37, 43.34], [7.13, 11.06, 42.82], [7.53, 1.32, 42.1], [3.83, 0.45, 42.1], [1.36, 0.88, 41.4], [8.57, 1.39, 40.87], [2.8, 0.37, 40.87], [8.57, 2.92, 40.34], [6.09, 9.46, 39.63], [8.15, 0.45, 39.63], [5.68, 0.88, 38.93], [7.13, 9.54, 38.4], [7.12, 0.37, 38.4], [7.13, 11.06, 37.87], [7.53, 1.32, 37.16], [3.83, 0.45, 37.16], [1.36, 0.88, 36.45], [8.57, 1.39, 35.92], [2.8, 0.37, 35.92], [8.56, 2.92, 35.39], [6.23, 9.35, 34.62], [8.08, 0.4, 34.76], [5.54, 0.4, 33.96], [7.22, 9.45, 33.33], [7.09, 0.24, 33.52], [7.38, 11.0, 32.94], [7.39, 1.37, 32.41], [3.79, 0.51, 32.0], [1.31, 1.2, 31.78], [8.43, 1.39, 31.18], [2.53, 0.52, 30.98], [8.32, 2.89, 30.5], [8.2, 0.18, 30.16], [8.58, 5.27, 49.43], [8.48, 9.04, 48.92], [6.88, 9.49, 48.49], [0.96, 8.48, 48.0], [1.48, 7.02, 48.0], [1.75, 9.46, 47.04], [6.87, 8.73, 47.0], [4.27, 8.95, 46.36], [2.87, 9.51, 45.83], [5.75, 8.52, 45.85], [2.91, 11.05, 45.38], [0.32, 5.37, 44.57], [2.38, 8.6, 44.6], [8.56, 9.03, 43.87], [1.37, 5.47, 43.34], [1.36, 8.52, 43.34], [1.36, 6.99, 42.82], [1.77, 9.46, 42.1], [6.71, 8.59, 42.1], [4.24, 9.03, 41.4], [2.81, 9.54, 40.87], [5.68, 8.52, 40.87], [2.8, 11.06, 40.34], [0.33, 5.39, 39.63], [2.39, 8.59, 39.63], [8.56, 9.03, 38.93], [1.37, 5.47, 38.4], [1.36, 8.52, 38.4], [1.36, 6.99, 37.87], [1.77, 9.46, 37.16], [6.71, 8.59, 37.16], [4.24, 9.03, 36.45], [2.81, 9.54, 35.92], [5.68, 8.52, 35.92], [2.8, 11.06, 35.4], [0.3, 5.39, 34.66], [2.36, 8.53, 34.76], [0.01, 8.77, 33.63], [1.32, 5.31, 33.41], [1.56, 8.37, 33.38], [1.69, 6.82, 32.95], [2.28, 9.31, 32.29], [6.64, 8.77, 31.98], [4.42, 9.56, 30.69], [2.79, 9.66, 30.8], [5.64, 8.49, 30.76], [2.37, 11.2, 30.49], [2.04, 8.71, 29.76], [2.82, 1.2, 49.43], [2.72, 4.97, 48.92], [1.12, 5.41, 48.49], [3.84, 4.41, 48.0], [4.36, 2.94, 48.0], [4.63, 5.38, 47.04], [1.11, 4.66, 47.0], [7.15, 4.87, 46.36], [5.75, 5.44, 45.83], [8.63, 4.45, 45.85], [5.79, 6.98, 45.38], [3.2, 1.3, 44.57], [5.26, 4.53, 44.6], [2.8, 4.95, 43.87], [4.25, 1.39, 43.34], [4.24, 4.44, 43.34], [4.25, 2.92, 42.82], [4.65, 5.39, 42.1], [0.95, 4.52, 42.1], [7.12, 4.95, 41.4], [5.69, 5.47, 40.87], [8.56, 4.44, 40.87], [5.69, 6.99, 40.34], [3.21, 1.32, 39.63], [5.27, 4.52, 39.63], [2.8, 4.95, 38.93], [4.25, 1.39, 38.4], [4.24, 4.44, 38.4], [4.25, 2.92, 37.87], [4.65, 5.39, 37.16], [0.95, 4.52, 37.16], [7.12, 4.95, 36.45], [5.69, 5.47, 35.92], [8.56, 4.44, 35.92], [5.68, 6.99, 35.41], [3.16, 1.22, 34.6], [5.15, 4.55, 34.71], [2.57, 4.43, 33.95], [4.25, 1.18, 33.41], [4.12, 4.19, 33.53], [4.53, 2.71, 33.07], [4.28, 5.06, 32.22], [0.64, 4.64, 32.11], [6.77, 4.97, 31.35], [5.25, 5.43, 31.01], [8.25, 4.48, 30.86], [5.02, 7.04, 31.04], [4.76, 4.89, 29.58]], "largest_force_eV_per_A": 0.05}, "notes_on_the_results": {"warnings": ["Alone, the slab of SiO₂ has states deep in its gap, as a face that isn't fully reconstructed does. Its bare levels, the dipole and the work may therefore be far from a real surface's, and so may the line-up where the crystals hardly bond.", "Alone, the slab of SiO₂ has rearranged, moving an atom of O by 2.0 Å. Its bare levels are that slab's, and the work is measured against it.", "The joined cell is the search's own, and wasn't started again from the lower bare film, so it may not be the lowest. A lower one would have a higher work, and could have another line-up and dipole.", "The comparison with measurements had each search's own bare slabs and joined cell, so it doesn't test a work that is found this way."]}, "run_times": ["structure search with the learned potential PET-MAD and D3 (232 atoms): 671 s on 16 vCPUs (AMD EPYC).", "r²SCAN+rVV10 potentials and edges of a bulk crystal in our DFT code, 2 runs (2 to 6 atoms): 4 to 6 s each on 16 vCPUs (AMD EPYC).", "HSE06 band edges of a bulk crystal in our DFT code, 2 runs (2 to 6 atoms): 8 s each on 16 vCPUs (AMD EPYC).", "r²SCAN+rVV10 relaxation of a slab in our DFT code, 3 runs (88 to 232 atoms): 45 to 491 s each on 16 vCPUs (AMD EPYC).", "r²SCAN+rVV10 single point of a slab in our DFT code, 3 runs (88 to 232 atoms): 64 to 912 s each on 16 vCPUs (AMD EPYC, Intel Xeon).", "r²SCAN+rVV10 relaxation of the film that starts from the table's slab in our DFT code (144 atoms): 151 s on 16 vCPUs (Intel Xeon).", "r²SCAN+rVV10 single point of the film that starts from the table's slab in our DFT code (144 atoms): 244 s on 16 vCPUs (Intel Xeon).", "HSE06 band edges of GaSb, at listed points and over the zone, in our DFT code (2 atoms): 11 s on 16 vCPUs (AMD EPYC).", "HSE06 band edges of SiO₂, at listed points and over the zone, in our DFT code (6 atoms): 9 s on 16 vCPUs (AMD EPYC)."]}